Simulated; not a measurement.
{"formula": "Gd4Ru6O19", "space_group": "I23", "property": "surface energy and work function", "of": {"face": "(1 1 0)", "terminations": ["Ru, with O at 0.51 Å beneath it as cut", "O, with O at 0.34 Å and GdO3 at 0.48 Å beneath it as cut"]}, "method": {"name": "r²SCAN on a slab", "program": "dft"}, "notes": ["The cut breaks 14.7 Gd–O (2.40 to 2.71 Å) and 7.3 Ru–O (1.95 to 1.96 Å) bonds per nm², for the two new faces together.", "The slab's two sides differ, so its energy and stress are their means, and any pair of numbers is in the order of the terminations.", "The slab is bare and stoichiometric. A learned potential (PET-OMat, with Tb for Gd) chose its cut and starting positions, from which r²SCAN relaxed it, with its middle held.", "The remaining notes are on the crystal's structure and ground state.", "Without a U, r²SCAN can turn an insulating oxide or halide with moments into a metal.", "r²SCAN can give a metal moments that are too large, or that the real one lacks, and can choose the wrong order."], "caution": "Some of these results are doubtful; see the notes after them.", "values": {"mean_surface_energy_J_per_m2": null, "work_function_eV": null}, "structure": {"cell": {"a": 8.782}, "sites": [["Gd", "8c", 0.1578, 0.1578, 0.1578], ["Ru", "12e", 0.3627, 0.5, 0], ["O", "2a", 0, 0, 0], ["O", "12d", 0.3202, 0, 0], ["O", "24f", -0.0398, 0.3367, 0.2823]], "relaxed_in": "r²SCAN", "starting_structure": "a guess, made by putting other elements into another crystal's structure, and relaxing or resizing it with learned potentials", "slab": {"atoms": 58, "thickness_A": 12.4, "surface_cell": {"a": 7.61, "b": 7.61, "gamma": 109.5}}}, "ground_state": {"method": "r²SCAN", "program": "dft", "energy_above_hull_meV_per_atom": 80, "magnetic_order": "ferromagnetic", "kind_of_order_is_decided_in_this_method": false}, "notes_on_the_results": {"notes": ["The slab, or the cell that it's set against, may not have kept the crystal's state of spins and orbitals. So its figures are unreliable, and none is given as a value.", "The remaining notes are on the crystal's structure and ground state.", "The crystal's relaxation moved far from the starting structure.", "The magnetic order is undecided, since the lowest states are too close to rank with confidence.", "The ground state leaves out spin–orbit coupling, which is strong on Ru, and can change or remove the moments, and with them the order and any gap."], "on_the_method": {"known_error": "None applies, since it gives no value."}}, "run_times": {"this_property": ["The learned potential PET-OMat, first guess at the structure, which DFT may not use (29 atoms): 13 s on 4 vCPUs (Intel Xeon).", "The learned potential PET-OMat, screening and relaxations of candidate slabs, 4 runs: from 1.9 min (at most 96 atoms, 1 face) to 3.3 min (at most 143 atoms, 2 faces) on 16 vCPUs (Intel Xeon), summing to 10 min.", "r²SCAN relaxation in a fixed cell, 6 runs (spin-polarised, cell with vacuum): from 11 min (58 atoms, 25 k-points, 11 steps) to 53 min (87 atoms, 15 k-points, 30 steps) on 16 vCPUs (Intel Xeon), summing to 3.0 h.", "r²SCAN single point, 9 runs (spin-polarised): from 5.1 min (29 atoms, 704 k-points) to 21 min (87 atoms, 40 k-points, cell with vacuum) on 16 vCPUs (Intel Xeon), summing to 1.7 h.", "Together these used 77 vCPU-hours.", "These runs were for 6 cuts of its faces together."]}}